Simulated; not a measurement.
{"formula": "TaNb14Rh", "space_group": "P4/mmm", "property": "plasma frequency and Fermi velocity", "method": {"name": "r²SCAN", "program": "The DFT code and BoltzTraP2 26.3.1", "known_error": "In our tests on 28 metals, its plasma frequencies missed the measured ones by 13% in the median and were mostly too high, most of all in the magnets Fe and FeSn, at 1.7 and 2.6 times the measured."}, "notes": ["BoltzTraP2 interpolated the bands from 196 irreducible k-points. The sums over the Fermi surface are at 300 K, without spin–orbit coupling. The plasma frequency is Drude's, unscreened. All electrons are taken to have one mean free path λ, which isn't calculated. Correlations that make electrons heavier are left out."], "structure": {"cell": {"a": 6.567, "c": 6.558}, "sites": [["Ta", "1a", 0, 0, 0], ["Nb", "1b", 0, 0, 0.5], ["Nb", "1d", 0.5, 0.5, 0.5], ["Nb", "2e", 0, 0.5, 0.5], ["Nb", "2f", 0, 0.5, 0], ["Nb", "8r", 0.2518, 0.2518, 0.2486], ["Rh", "1c", 0.5, 0.5, 0]], "relaxed_in": "r²SCAN", "starting_structure": "a guess, made by putting other elements into another crystal's structure, and relaxing or resizing it with learned potentials"}, "values": {"plasma_frequency_eV": 6.53, "rms_fermi_velocity_1e5_m_per_s": 5.32, "resistivity_times_mean_free_path_1e-16_ohm_m2": 6.63, "lowest_plasma_frequency_eV": 6.53, "highest_plasma_frequency_eV": 6.55, "resistivity_times_mean_free_path_along_best_axis_1e-16_ohm_m2": 6.58, "resistivity_times_mean_free_path_along_worst_axis_1e-16_ohm_m2": 6.66}, "ground_state": {"method": "r²SCAN", "program": "dft", "energy_above_hull_meV_per_atom": 1, "magnetic_order": "none"}, "notes_on_the_results": {"notes": ["The plasma frequency is 6.53 eV in the ab plane and 6.55 along c, with a root mean square of 6.53. On their own k-mesh, these sums have 1.02 states per eV and atom at the Fermi level.", "The resistivity times λ is 6.66 × 10⁻¹⁶ Ω m² in the ab plane and 6.58 along c, with a harmonic mean of 6.63."]}, "run_times": {"this_property": ["r²SCAN single point with band energies, 5 runs (16 atoms, 150 k-points): from 11 s (bands at 36 k-points) to 24 s (bands at 320 k-points) on 16 vCPUs (AMD EPYC), summing to 86 s.", "BoltzTraP2, band interpolation and Boltzmann transport, 3 runs (16 atoms): from 7 s (16 bands, 36 irreducible k-points) to 12 s (17 bands, 196 irreducible k-points) on 4 vCPUs, summing to 26 s.", "Together these used 25 vCPU-minutes."]}}